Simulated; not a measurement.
{"series": "Adsorption of the compounds MF4 on Si(100)-(2×1), with one OH and one H on each dimer, and every OH on the same side of the row", "what_changes": "the central atom M", "about": "These values are gathered from the members' own records, and the series may have further members that aren't given here. A pair of members is compared in the methods that have both. The methods disagree on it if two put it in opposite orders, each by more than any stated margin, and it's otherwise too close to tell if one is within that margin. Signs are counted likewise. A percentage is null where the mean size is within the margin. Agreement between methods doesn't show that they're right.", "quantities": [{"quantity": "adsorption energy, in eV", "methods_and_checks": ["Plane-wave PAW DFT, with one adsorbate in a periodic slab's cell. A learned potential proposed the poses, r²SCAN+rVV10 relaxed the best, and the other functionals took its lowest structure, which they relaxed again on metals and left as it was elsewhere, so another form may be lower in them. Each value is for the lowest structure found in which the adsorbate stays whole, counted from the clean slab and the free adsorbate, and is negative for binding. A member that reacted in every start, or in effect in its lowest structure, is missing. Reactions weren't searched for and no barrier was calculated, so a member with no remark on a lower product may be only metastable too. Members can also differ in their cell, as each one's coverage shows, and unlike surfaces in their slab's thickness and in how fully they're ended."], "members": [{"member": "CF4", "note": "0.8 per nm²; hydrogen-bonded; counted from a metastable form of the clean slab; its class is unchecked against measurements", "r²SCAN+rVV10": -0.23, "rev-vdW-DF2": -0.16, "RPBE-D3": -0.09, "HSE06-D3": -0.14, "ωB97M-V": -0.23}, {"member": "SiF4", "note": "0.8 per nm²; hydrogen-bonded; counted from a metastable form of the clean slab; its class is unchecked against measurements", "r²SCAN+rVV10": -0.43, "rev-vdW-DF2": -0.32, "RPBE-D3": -0.25, "HSE06-D3": -0.39, "ωB97M-V": -0.44}, {"member": "SF4", "note": "0.8 per nm²; hydrogen-bonded; counted from a metastable form of the clean slab; the search also met a lower product of a reaction, at -2.28 eV in r²SCAN+rVV10; its class is unchecked against measurements", "r²SCAN+rVV10": -0.52, "rev-vdW-DF2": -0.48, "RPBE-D3": -0.37, "HSE06-D3": -0.44, "ωB97M-V": -0.47}, {"member": "HfF4", "note": "0.8 per nm²; Hf bonded to the surface's O at 2.35 Å, reaching below the outermost atoms; counted from a metastable form of the clean slab; its class is unchecked against measurements", "r²SCAN+rVV10": -1.56, "rev-vdW-DF2": -1.28, "RPBE-D3": -1.01, "HSE06-D3": -1.5, "ωB97M-V": -1.65}], "agreement": {"margin": 0.05, "all methods": {"on_each_member's_sign": {"agree": 4, "disagree": 0}, "on_each_pair's_order": {"agree": 5, "disagree": 0, "too_close_to_tell": 1}}, "rev-vdW-DF2 against r²SCAN+rVV10": {"on_each_member's_sign": {"agree": 4, "disagree": 0}, "on_each_pair's_order": {"agree": 6, "disagree": 0}, "mean_difference": 0.125, "mean_absolute_difference_as_percent_of_the_mean_size": 18.2, "mean_absolute_difference_in_changes_between_members_as_percent_of_their_mean_size": 18.6}, "RPBE-D3 against r²SCAN+rVV10": {"on_each_member's_sign": {"agree": 4, "disagree": 0}, "on_each_pair's_order": {"agree": 6, "disagree": 0}, "mean_difference": 0.255, "mean_absolute_difference_as_percent_of_the_mean_size": 37.2, "mean_absolute_difference_in_changes_between_members_as_percent_of_their_mean_size": 30.9}, "HSE06-D3 against r²SCAN+rVV10": {"on_each_member's_sign": {"agree": 4, "disagree": 0}, "on_each_pair's_order": {"agree": 5, "disagree": 0, "too_close_to_tell": 1}, "mean_difference": 0.0675, "mean_absolute_difference_as_percent_of_the_mean_size": 9.9, "mean_absolute_difference_in_changes_between_members_as_percent_of_their_mean_size": 4.2}, "ωB97M-V against r²SCAN+rVV10": {"on_each_member's_sign": {"agree": 4, "disagree": 0}, "on_each_pair's_order": {"agree": 5, "disagree": 0, "too_close_to_tell": 1}, "mean_difference": -0.0125, "mean_absolute_difference_as_percent_of_the_mean_size": 5.5, "mean_absolute_difference_in_changes_between_members_as_percent_of_their_mean_size": 10.5}}}]}